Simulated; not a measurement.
{"material": "amorphous Si₇₄Ta₂₆ oxide", "family": "silicate, aluminate and oxynitride glasses", "design": {"Al": 0, "Mg": 0, "Sr": 0, "La": 0, "Y": 0, "Sc": 0, "Ta": 26, "Ti": 0, "nitrogen": 0}, "nominal_atomic_percent": {"Si": 23.64, "Ta": 8.31, "O": 68.05}, "method": "One small cell of this glass, which a learned potential quenched from the melt. r²SCAN in the DFT code relaxed the atoms without spin, in a cell whose volume the potential had set, and HSE06 was run on the result. A gap lies between a cell's highest filled and lowest empty levels at Γ, so tail and defect states count. The formation energy is from the elements' crystals and O₂ and N₂ molecules, with no correction. The quench is many orders of magnitude faster than any real melt's, and the glass has no hydrogen or pores, so a deposited film may be denser or lighter. This composition may crystallise or unmix when it is really melted.", "check_against_measurements": "None of these values has been checked against measurements.", "atoms_in_the_cell": {"O": 53, "Si": 19, "Ta": 6}, "shows_crystalline_order": false, "formation_energy_ev_per_atom": -2.926, "r2scan_gap_ev": 4.168, "hse06_gap_ev": 5.296, "relaxation": {"converged": true, "steps": 12, "energy_change_ev": -0.26, "largest_force_left_ev_per_angstrom": 0.035}, "structure_from_the_learned_potential": {"cubic_cell_side_angstrom": 10.715, "positions_angstrom": {"O": [[1.099, 6.508, 3.86], [1.185, 8.197, 7.656], [9.464, 9.019, 4.907], [1.009, 2.17, 4.188], [3.552, 10.416, 10.086], [4.214, 9.489, 1.736], [4.899, 5.7, 6.79], [3.991, 10.243, 7.354], [3.402, 6.017, 2.736], [4.401, 5.786, 0.354], [0.294, 3.817, 10.406], [6.049, 6.437, 4.587], [5.855, 0.421, 0.714], [1.823, 0.733, 8.449], [1.365, 6.487, 10.024], [7.348, 4.971, 6.423], [6.997, 2.226, 2.124], [5.636, 1.378, 6.473], [7.115, 1.258, 8.612], [9.323, 6.639, 1.988], [5.436, 8.351, 6.228], [7.144, 10.375, 5.227], [3.938, 7.182, 8.824], [7.534, 4.693, 1.695], [0.846, 2.009, 1.542], [2.374, 0.371, 2.826], [0.037, 4.317, 2.329], [0.404, 2.212, 6.823], [9.86, 0.933, 8.78], [4.951, 3.918, 2.034], [5.904, 3.56, 8.068], [2.452, 4.106, 1.206], [7.802, 10.574, 2.606], [8.842, 8.523, 7.826], [9.997, 4.726, 8.038], [10.433, 0.149, 3.117], [4.379, 1.68, 8.737], [1.646, 5.366, 7.217], [4.357, 10.234, 4.303], [8.359, 0.894, 0.217], [9.013, 5.549, 10.361], [0.108, 10.382, 6.667], [6.609, 3.921, 4.049], [3.429, 6.966, 5.151], [6.978, 6.951, 0.589], [9.245, 1.724, 4.966], [10.582, 4.211, 5.38], [2.525, 8.533, 3.343], [6.502, 6.011, 8.784], [8.632, 3.125, 9.539], [5.55, 8.82, 10.252], [8.561, 5.606, 4.286], [10.298, 6.619, 6.106]], "Si": [[3.368, 9.859, 3.042], [7.113, 5.23, 4.843], [8.201, 5.989, 0.958], [9.701, 4.331, 9.582], [10.627, 2.531, 5.323], [0.965, 1.141, 2.909], [4.946, 6.906, 5.701], [0.379, 0.849, 7.721], [3.4, 0.381, 8.611], [0.087, 5.21, 6.731], [4.79, 10.004, 0.324], [5.784, 1.967, 7.973], [0.928, 3.57, 1.15], [6.498, 3.704, 2.442], [3.773, 4.937, 1.592], [6.18, 5.031, 7.535], [8.498, 1.524, 9.442], [2.644, 6.995, 3.75], [7.258, 0.821, 1.402]], "Ta": [[10.163, 8.515, 6.701], [5.341, 10.254, 5.885], [8.808, 10.653, 4.225], [5.48, 6.944, 10.057], [2.12, 6.792, 8.47], [10.182, 5.726, 3.402]]}}, "structure_relaxed_by_dft": {"cubic_cell_side_angstrom": 10.715, "positions_angstrom": {"O": [[1.186, 6.5, 3.768], [1.159, 8.042, 7.56], [9.414, 9.006, 4.808], [1.02, 2.104, 4.228], [3.544, 10.355, 10.103], [4.281, 9.551, 1.784], [4.895, 5.749, 6.814], [3.976, 10.235, 7.366], [3.545, 6.153, 2.683], [4.415, 5.785, 0.293], [0.291, 3.851, 10.449], [6.105, 6.404, 4.63], [5.866, 0.475, 0.616], [1.795, 0.651, 8.496], [1.458, 6.338, 9.813], [7.291, 4.854, 6.453], [6.937, 2.219, 2.152], [5.618, 1.387, 6.541], [7.086, 1.347, 8.679], [9.301, 6.637, 2.141], [5.461, 8.393, 6.184], [7.095, 10.432, 5.179], [4.013, 7.224, 8.839], [7.518, 4.686, 1.754], [0.856, 2.094, 1.573], [2.354, 0.399, 2.756], [0.004, 4.369, 2.408], [0.42, 2.149, 6.87], [9.818, 0.941, 8.8], [4.916, 3.94, 2.005], [5.767, 3.598, 8.143], [2.414, 4.234, 1.27], [7.762, 10.545, 2.527], [8.907, 8.335, 7.701], [10.043, 4.874, 8.06], [10.388, 0.199, 3.069], [4.338, 1.648, 8.795], [1.68, 5.309, 7.076], [4.299, 10.346, 4.33], [8.382, 1.044, 0.244], [9.069, 5.591, 10.468], [0.06, 10.313, 6.747], [6.46, 3.862, 4.078], [3.481, 6.99, 5.132], [6.994, 6.933, 0.631], [9.264, 1.617, 5.014], [10.565, 4.102, 5.409], [2.529, 8.593, 3.362], [6.557, 6.018, 8.789], [8.665, 3.221, 9.465], [5.599, 8.831, 10.3], [8.521, 5.357, 4.27], [10.312, 6.507, 5.86]], "Si": [[3.367, 9.923, 3.047], [7.071, 5.119, 4.874], [8.206, 5.986, 1.054], [9.742, 4.42, 9.594], [10.638, 2.437, 5.365], [0.942, 1.161, 2.893], [4.994, 6.932, 5.697], [0.353, 0.795, 7.775], [3.379, 0.339, 8.639], [0.113, 5.174, 6.676], [4.807, 10.016, 0.331], [5.729, 1.992, 8.038], [0.909, 3.657, 1.206], [6.447, 3.7, 2.462], [3.79, 5.011, 1.568], [6.144, 5.033, 7.577], [8.499, 1.616, 9.449], [2.701, 7.041, 3.72], [7.245, 0.852, 1.369]], "Ta": [[10.205, 8.46, 6.582], [5.321, 10.299, 5.89], [8.764, 10.631, 4.161], [5.511, 6.97, 10.05], [2.232, 6.715, 8.314], [10.185, 5.747, 3.544]]}}, "run_times": ["a learned potential's quench at 7 K/ps in LAMMPS, 4 melts to a run, 4 runs (397 to 404 atoms): 2,493 to 3,990 s each on 4 vCPUs (AMD EPYC, Intel Xeon).", "a learned potential's quench of 6 small cells in LAMMPS (78 atoms): 181 s on 4 vCPUs (AMD EPYC).", "r²SCAN relaxation, 6 runs (78 to 82 atoms): 32 to 181 s each on 16 vCPUs (AMD EPYC, Intel Xeon).", "r²SCAN single point, 6 runs (78 to 82 atoms): 8 to 17 s each on 16 vCPUs (Intel Xeon).", "HSE06 single point, 6 runs (78 to 82 atoms): 22 to 65 s each on 16 vCPUs (Intel Xeon)."]}